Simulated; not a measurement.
{"subject": "Segregation of W to the Σ3 (111)[1-10] symmetric tilt boundary of Cu (fcc)", "series": ["Guests at the Σ3 (111)[1-10] symmetric tilt boundary of Cu (fcc), in which the guest changes", "W at the grain boundaries of Cu (fcc), in which the boundary changes", "W at the Σ3 (111)[1-10] symmetric tilt boundary of fcc metals, in which the host changes"], "method": "Plane-wave PAW r²SCAN, at a cutoff of 450 eV, with no spin–orbit coupling, zero-point energy or entropy. The periodic cell has 144 sites and one guest for every 0.66 nm² of the boundary, 8.8 Å from its images. Its size is fixed, and its second boundary, whose atoms are held, is 12.4 Å away. The learned potential PET-MAD proposed forms at the boundary from 15 starts. r²SCAN relaxed 2 of those forms, mostly the likeliest to be lowest. The perfect crystal, in a cell of 108 sites, was searched likewise. The starts had the guest both on sites and in holes, and an atom that it replaces goes to the perfect crystal. A guest beside a vacancy wasn't tried, and a large one may lie lower there. Relaxations ran to 0.015 eV/Å, looser than the program's default, on 6 k-points with a Gaussian smearing of 0.25 eV. Each energy is a single point on 35 k-points, at a smearing of 0.15 eV, with a search for lower electronic states, extrapolated to no smearing. In those the program solves a few k-points and interpolates to the rest, which isn't its default, and the search's trials take a coarser mesh. The other cells' meshes are about as dense. The other methods are such single points on r²SCAN's lowest structures, scaled to their own volume of Cu: PBEsol (360 eV, lengths × 0.9964) and RPBE (360 eV, lengths × 1.0269). Neighbours are an element's atoms up to 1.25 times as far as its nearest. A segregation energy is a form's energy less that of the guest's lowest form in the perfect crystal, so a negative one means that the boundary binds it. Whether the guest would dissolve or precipitate isn't tested.", "known_errors": "In our tests on 14 cases in metals, twice the area moved the lowest segregation energy by 0.04 eV on average (6% of the mean size, and at most 0.20 eV), and the change in the work of separation by 0.05 eV on average (5% of the mean size, and at most 0.39 eV). Harder searches on other potentials found a form over 0.05 eV lower, in the bulk or at the boundary, in none of 40 random cases, and on the faces in 1 of 40.", "lab_check": "This sort missed its lab check, of segregation energies in metals. Differences between guests' enthalpies in one metal were off by 0.43 eV, or 139% of their measured size. The median of three of our higher-energy boundaries stood for a polycrystal. Ours is the lowest site's energy at 0 K, while a measurement is made hot, and averages over many sites.", "clean_boundary": {"method": "r²SCAN", "crystal": "fcc", "sigma": 3, "disorientation_deg": 60.0, "energy_J_m2": 0.024, "excess_volume_A": -0.0, "work_of_separation_J_m2": 3.15, "roomiest_hole_radius_A": 1.79, "roomiest_hole_radius_in_the_bulk_A": 1.79, "repeat_in_coincidence_cells": 1, "found_by": "A search of 3,379 trials on interatomic potentials, ranked by the learned PET-MAD, varied the grains' slide, the boundary's number of atoms and its repeat, at the crystal's composition. r²SCAN relaxed the lowest candidates, and this is the lowest of those that ended soundly, or the simplest that ties with it."}, "in_the_perfect_crystal": [{"form": "in place of Cu", "r²SCAN": {"site_without_the_guest": {"neighbours": "12 Cu at a mean 2.53 Å", "Voronoi_volume_A3": 11.4}, "guest_to_neighbours_A": {"Cu": [2.57, 2.57, 2.57, 2.57, 2.57, 2.57, 2.57, 2.57, 2.57, 2.57, 2.57, 2.57]}, "guest_Voronoi_volume_A3": 12.0, "largest_move_of_the_host_A": 0.04, "guest_Bader_charge_e": 0.57}}], "at_the_boundary": [{"form": "in place of Cu, 2.1 Å from the plane", "such_places_per_nm2": 36.13, "r²SCAN": {"site_without_the_guest": {"neighbours": "12 Cu at a mean 2.53 Å", "Voronoi_volume_A3": 11.4}, "guest_to_neighbours_A": {"Cu": [2.56, 2.56, 2.56, 2.56, 2.56, 2.56, 2.57, 2.57, 2.57, 2.57, 2.57, 2.57]}, "guest_Voronoi_volume_A3": 12.0, "largest_move_of_the_host_A": 0.06, "guest_Bader_charge_e": 0.59, "segregation_energy_eV": -0.03}}, {"form": "in place of Cu, on the plane", "such_places_per_nm2": 18.06, "r²SCAN": {"site_without_the_guest": {"neighbours": "12 Cu at a mean 2.53 Å", "Voronoi_volume_A3": 11.4}, "guest_to_neighbours_A": {"Cu": [2.56, 2.56, 2.56, 2.56, 2.56, 2.56, 2.58, 2.58, 2.58, 2.58, 2.58, 2.58]}, "guest_Voronoi_volume_A3": 12.0, "largest_move_of_the_host_A": 0.07, "guest_Bader_charge_e": 0.59, "segregation_energy_eV": 0.05}}], "lowest_form": {"segregation_energy_eV": {"r²SCAN": -0.03, "PBEsol": -0.03, "RPBE": -0.04}, "agreement": "In r²SCAN, PBEsol and RPBE the value is within 0.05 eV of zero."}, "cohesion": {"method": "The cell is parted at the weakest cut that was found for the clean boundary (others may be as weak) by 13 Å of vacuum, with a dipole correction, and relaxed. The change in the work of separation is the guest's energy on the faces less that in its lowest form at the boundary (Rice and Wang's measure), so a positive one strengthens it and a negative one embrittles it. This is ideal brittle parting, with no plasticity, and it matters only as far as the guest gathers there. r²SCAN relaxed 2 of the potential's forms on the faces.", "lab_check": "This sort passed its lab check, of the sign of a guest's effect on cohesion in metals. Most of those measurements are loose, and the size of the change is unchecked.", "with_the_guest_in_its_lowest_form_on_or_just_under_either_face": {"form": "in place of Cu, 1.9 Å beneath the outermost plane of a face", "r²SCAN": {"site_without_the_guest": {"neighbours": "12 Cu at a mean 2.52 Å", "Voronoi_volume_A3": 11.3}, "guest_to_neighbours_A": {"Cu": [2.53, 2.53, 2.53, 2.57, 2.57, 2.57, 2.57, 2.57, 2.57, 2.62, 2.62, 2.63]}, "guest_Voronoi_volume_A3": 12.0, "largest_move_of_the_host_A": 0.14, "guest_Bader_charge_e": 0.61, "change_in_work_function_eV": -0.01, "segregation_energy_eV": 0.02}, "change_in_work_of_separation_eV_per_guest": {"r²SCAN": 0.05, "PBEsol": 0.05, "RPBE": 0.06}, "at_this_coverage": {"r²SCAN": {"J_m2": 0.01, "percent_of_the_clean_work": 0.4}}, "agreement": "In RPBE it raises the work of separation of the boundary. In r²SCAN and PBEsol the value is within 0.05 eV of zero. They span 0.01 eV, or 17% of the largest."}, "with_the_guest_left_where_that_cut_finds_it": "the same form"}, "structure": {"about": "The lowest form at the boundary, relaxed in r²SCAN, in Å, from the guest outwards. The boundary is normal to z.", "cell": [[7.585, -4.379, 0.0], [7.585, 4.379, 0.0], [0.0, 0.0, 24.772]], "atoms": "W 0.00 0.00 0.00; Cu -1.28 2.22 0.00; Cu -2.56 0.00 0.00; Cu 1.28 -2.22 -0.01; Cu 2.56 0.00 -0.01; Cu 1.28 2.22 0.00; Cu -1.28 -2.22 0.00; Cu 1.28 -0.74 2.10; Cu -1.28 0.74 -2.10; Cu -1.29 -0.74 2.10; Cu 0.00 1.49 2.10; Cu 1.29 0.74 -2.10; Cu 0.00 -1.48 -2.10; Cu 0.00 2.91 -2.07; Cu -2.52 -1.46 -2.07; Cu 2.52 1.46 2.07; Cu 0.00 -2.91 2.07; Cu 2.53 -1.46 -2.07; Cu -2.53 1.46 2.07; Cu 0.00 0.00 4.15; Cu 0.00 4.38 0.00; Cu -3.79 -2.19 0.00; Cu 3.79 -2.19 0.00; Cu 3.80 -0.73 2.07; Cu -3.80 0.73 -2.07; Cu -3.81 -0.73 2.07; Cu 0.01 1.46 -4.15; Cu -1.26 -0.73 -4.15; Cu 3.81 0.73 -2.08; Cu 1.27 -0.73 -4.15; Cu 1.27 2.19 4.15; Cu -1.26 -2.20 4.15; Cu -1.27 2.19 4.15; Cu 2.54 0.00 4.15; Cu 1.27 -2.20 4.15; Cu -2.53 0.00 4.15; Cu -5.06 0.00 -0.01; Cu 5.06 0.00 -0.01; Cu -2.53 1.46 -4.15; Cu 2.55 1.46 -4.15; Cu 0.01 -2.94 -4.15; Cu 5.04 1.46 2.07; Cu -5.04 -1.46 -2.07; Cu -5.05 1.46 2.07; Cu 5.05 -1.46 -2.07; Cu -1.26 3.64 -4.14; Cu -3.78 -0.73 -4.14; Cu 1.27 3.64 -4.14; Cu -2.52 -2.92 -4.14; Cu 3.80 -0.73 -4.14; Cu 0.00 4.37 4.13; Cu -3.79 -2.19 4.13; Cu 3.79 -2.19 4.13; Cu 0.01 -0.01 -6.21; Cu -1.26 0.73 6.20; Cu 1.27 0.73 6.20; Cu 0.01 -1.47 6.20; Cu -5.05 0.00 4.13; Cu 5.06 0.00 4.13; Cu 6.32 -0.72 2.07; Cu -6.32 0.72 -2.08; Cu -5.05 1.46 -4.14; Cu -2.52 -0.01 -6.20; Cu -1.25 2.18 -6.20; Cu -6.32 -0.72 2.07; Cu 6.32 0.72 -2.07; Cu 1.28 2.18 -6.20; Cu -1.25 -2.20 -6.20; Cu 2.54 -0.01 -6.20; Cu 1.28 -2.20 -6.20; Cu 0.01 2.91 6.21; Cu -2.52 -1.46 6.21; Cu 2.53 -1.46 6.20; Cu -2.53 2.92 6.20; Cu -3.79 0.73 6.20; Cu 3.80 0.73 6.20; Cu -3.77 -2.19 -6.21; Cu 0.01 4.37 -6.21; Cu -3.79 2.19 -6.21; Cu -5.04 -0.01 -6.20; Cu 5.07 -0.01 -6.20; Cu -5.04 -1.46 6.20; Cu -1.25 0.72 -8.26; Cu 0.01 1.45 8.26; Cu -1.25 -0.74 8.26; Cu 1.28 0.72 -8.26; Cu 0.02 -1.47 -8.26; Cu 1.27 -0.74 8.26; Cu -2.52 1.45 8.26; Cu -2.51 -1.47 -8.26; Cu 0.02 2.91 -8.26; Cu 2.54 1.46 8.26; Cu 0.01 -2.93 8.26; Cu 2.54 -1.47 -8.26; Cu -6.32 0.72 6.20; Cu 6.33 0.72 6.20; Cu -3.78 0.72 -8.26; Cu -2.51 2.91 -8.26; Cu -1.26 3.64 8.26; Cu -3.78 -0.73 8.26; Cu 1.27 3.64 8.26; Cu -2.52 -2.92 8.26; Cu 3.80 -0.73 8.26; Cu 3.81 0.72 -8.26; Cu -5.04 -1.47 -8.26; Cu -5.05 1.46 8.26; Cu 0.01 -0.01 10.32; Cu -6.30 0.72 -8.26; Cu 0.02 1.45 -10.33; Cu -1.24 -0.74 -10.33; Cu 1.29 -0.74 -10.33; Cu 6.34 0.72 -8.26; Cu -2.51 -0.01 10.32; Cu -1.25 2.18 10.32; Cu 1.28 2.18 10.32; Cu -1.25 -2.20 10.32; Cu 2.54 -0.01 10.32; Cu 1.28 -2.20 10.32; Cu -2.51 1.45 -10.33; Cu 0.02 -2.93 -10.33; Cu 2.55 1.45 -10.33; Cu -1.24 3.64 -10.33; Cu -3.77 -0.74 -10.33; Cu 1.29 3.64 -10.33; Cu -2.51 -2.93 -10.33; Cu 3.82 -0.74 -10.33; Cu -3.78 2.18 10.32; Cu 0.01 4.37 10.32; Cu -3.78 -2.20 10.32; Cu -5.04 -0.01 10.32; Cu 5.07 -0.01 10.32; Cu -5.03 1.45 -10.33; Cu -1.25 0.72 12.38; Cu 0.02 -1.47 12.38; Cu 1.28 0.72 12.38; Cu -2.51 -1.47 12.38; Cu 0.02 2.91 12.38; Cu 2.55 -1.47 12.38; Cu -3.78 0.72 12.38; Cu -2.51 2.91 12.38; Cu 2.54 2.91 12.38; Cu 3.81 0.72 12.38; Cu -6.30 0.72 12.38; Cu 6.34 0.72 12.38"}, "run_times": ["relaxations with the learned potential PET-MAD, which propose the guest's sites, 3 runs (108 to 144 atoms): 102 to 253 s each on 16 vCPUs (AMD EPYC, Intel Xeon).", "r²SCAN relaxation, 6 runs (108 to 144 atoms): 95 to 440 s each on 8 vCPUs (AMD EPYC).", "r²SCAN single point, with a search for lower electronic states, in the DFT code, 3 runs (108 to 144 atoms): 354 to 921 s each on 16 vCPUs (AMD EPYC).", "r²SCAN single point, with a search for lower electronic states, in the DFT code, 3 runs (108 to 144 atoms): 29 to 45 s each on one H200.", "PBEsol stresses of the perfect crystal, for its lattice, in the DFT code (1 atoms): 4 s on 16 vCPUs (AMD EPYC).", "PBEsol single point, with a search for lower electronic states, in the DFT code, 2 runs (108 atoms): 319 to 546 s each on 8 vCPUs (AMD EPYC, Intel Xeon).", "RPBE stresses of the perfect crystal, for its lattice, in the DFT code (1 atoms): 5 s on 16 vCPUs (AMD EPYC).", "RPBE single point, with a search for lower electronic states, in the DFT code, 2 runs (108 atoms): 466 to 915 s each on 8 vCPUs (AMD EPYC).", "r²SCAN relaxation, 3 runs (144 atoms): 14 to 26 s each on one H100.", "r²SCAN relaxation, 2 runs (144 atoms): 14 to 17 s each on one H200.", "PBEsol single point, with a search for lower electronic states, in the DFT code, 2 runs (144 atoms): 35 to 38 s each on one H200.", "PBEsol single point, with a search for lower electronic states, in the DFT code (144 atoms): 351 s on 16 vCPUs (AMD EPYC).", "RPBE single point, with a search for lower electronic states, in the DFT code, 3 runs (144 atoms): 29 to 42 s each on one H200.", "RPBE single point, with a search for lower electronic states, in the DFT code (144 atoms): 362 s on 16 vCPUs (AMD EPYC).", "r²SCAN relaxation (144 atoms): 144 s on 16 vCPUs (AMD EPYC).", "r²SCAN single point, with a search for lower electronic states, in the DFT code (144 atoms): 63 s on one H100.", "PBEsol single point, with a search for lower electronic states, in the DFT code (144 atoms): 43 s on one H100."]}